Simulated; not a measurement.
{"material": "I-42m Cu₂CdGeSe₄(001) on Pnma SrSnO₃(010)", "family": "junctions of semiconductors and insulators", "design": {"substrate": "SrSnO3", "film": "Cu2CdGeSe4", "fit": 1}, "method": "One abrupt interface between two stoichiometric slabs in vacuum, at 0 K, with the film strained to the substrate. Indices are on the axes of each space group's standard setting. Each crystal was relaxed beforehand in r²SCAN+rVV10 in VASP. The learned potential PET-MAD ranked its faces and endings, and with D3 chose the arrangement, and but for magnetic metals and some other magnets set the film's thinning and inner displacements and each slab's far face, which DFT holds as they are. r²SCAN+rVV10 in our DFT code (PAW, 480 eV, dipole correction) relaxed up to 6 Å on each side of the interface, and the same atoms of each slab alone, for up to three pairs of endings. The values are those of the pair with the highest work of separation less the cost of its two cuts, which is the potential's less what the bare slabs gain in DFT. Band edges are those of the unstrained bulk crystals in HSE06, plus any spin–orbit shift from r²SCAN in VASP, lined up by the atoms' potentials in each slab's middle, and followed to the interface along any field there.", "check_against_measurements": {"summary": "The valence offsets were compared with published measurements on 103 pairs, whatever face was measured, and the conduction offsets on 40, many of them derived from measured gaps. They were 0.91 and 0.93 eV off (root mean square). Half of the valence offsets were within 0.38 eV, but 19 missed by over 1 eV, and the worst by 3.9 eV. Sorted afterwards, those with a face that is said to be made neutral by a partly filled plane, or with a warning of a field, did no better than predicting no change, and those with a gap of over 6 eV were about 1.2 eV off. The work and the dipole are unchecked. About a fifth of the library was added after this comparison: most of its magnets, ordered alloys and semimetals, every crystal of over 24 atoms, and those with Pr, Nd or a noble gas.", "properties": {"valence offset": {"bar": "missed, with a mean error in a change of 0.92 eV, against a bar of 0.35 and 1.76 for predicting no change", "least_change_taken_as_resolved": "0.95 eV"}, "conduction offset": {"bar": "missed, with a mean error in a change of 0.70 eV, against a bar of 0.35 and 1.42 for predicting no change", "least_change_taken_as_resolved": "0.95 eV"}}}, "warnings": ["Nothing tests how far the two crystals would react in time, or whether this interface could be grown. Other faces, endings or oxygen contents can give very different values."], "caution": "Some of these results are doubtful; see the notes after them.", "substrate": {"formula": "SrSnO3", "space_group": "Pnma", "lattice_lengths_A": [5.719, 8.081, 5.718], "face": "(010)", "cells_in_the_ending": 1, "outer_planes_before_relaxing": "Sn₂O₂, O₂ at 0.6 Å, Sr₂O₂ at 2.3 Å", "on_the_relaxed_bare_face": "each element's outermost atom lies at a depth of 0.0 Å for O, 0.3 Å for Sn and 2.2 Å for Sr", "hse06_gap_eV": 3.57, "r2scan_rvv10_gap_without_spin_orbit_coupling_eV": 2.65, "spin_orbit_coupling_included": true, "bare_ionisation_energy_eV": 7.12, "bare_electron_affinity_eV": 3.54}, "film": {"formula": "Cu2CdGeSe4", "space_group": "I-42m", "lattice_lengths_A": [5.754, 5.754, 11.037], "face": "(001)", "cells_in_the_ending": 1, "outer_planes_before_relaxing": "Cu, Se₂ at 1.3 Å, CdGe at 2.8 Å (the cut goes through a plane of Cu₂, and leaves it partly filled, with Cu)", "on_the_relaxed_bare_face": "each element's outermost atom lies at a depth of 0.0 Å for Cu, 0.1 Å for Se, 1.6 Å for Cd and 1.6 Å for Ge", "note": "The lattice lengths are the unstrained crystal's, and the bare levels the strained film's.", "hse06_gap_eV": 0.83, "r2scan_rvv10_gap_without_spin_orbit_coupling_eV": 0.17, "spin_orbit_coupling_included": true, "bare_ionisation_energy_eV": 5.28, "bare_electron_affinity_eV": 4.45}, "fit": "1 cell of Cu₂CdGeSe₄(001) on 1 of SrSnO₃(010), with [010] along [001], in 32.7 Å² and 82 atoms; the film is strained by −0.6% and −0.6% in the plane and +0.9% along its normal", "values": {"valence_offset_eV": 1.42, "conduction_offset_eV": -1.33, "work_of_separation_J_per_m2": 0.83, "shortest_distance_across_A": 2.02, "interface_dipole_eV": -0.42, "alignment": "straddling (type I), with the lower conduction edge in Cu₂CdGeSe₄ and the higher valence edge in Cu₂CdGeSe₄"}, "standard_errors": {}, "definitions": {"valence_offset_eV": "The film's valence edge less the substrate's.", "conduction_offset_eV": "The film's conduction edge less the substrate's.", "work_of_separation_J_per_m2": "The energy to part the interface into two relaxed slabs, with the film still strained.", "shortest_distance_across_A": "The shortest distance between an atom of the substrate and one of the film.", "interface_dipole_eV": "How far joining raises the film's levels against the substrate's, from where a common vacuum level puts them."}, "search": ["the learned potential PET-MAD, with D3's dispersion, relaxed 32 placings of 2 pairs of endings, and has a work of separation of 0.83 J/m² for this one", "SrSnO₃ ends, before relaxing and in one cell of its face, in Sn₂O₂, O₂ at 0.6 Å, Sr₂O₂ at 2.3 Å", "Cu₂CdGeSe₄ ends, before relaxing and in one cell of its face, in Cu, Se₂ at 1.3 Å, CdGe at 2.8 Å (the cut goes through a plane of Cu₂, and leaves it partly filled, with Cu)"], "other_endings": ["in the same DFT with SrSnO₃ ending in Sr₂O₂, Sn₂O₂ at 1.9 Å, O₂ at 2.3 Å, which ranks 0.07 J/m² behind: valence offset +1.93 eV, conduction offset −0.82 eV, dipole +1.86 eV and work of separation 0.77 J/m², with a bare ionisation energy of 5.35 eV for SrSnO₃ and Cu–O nearest across (its joined cell's furthest atom, of Cu, moved 0.50 Å)"], "bonding": "shortest distance across 2.02 Å (Cu–O, the film's atom first); contacts within 1.17 times their covalent radii and 0.7 Å of both atoms' shortest: Cu–O 3.1 per nm² at 2.02 Å, Se–Sn 6.1 per nm² at 2.94–2.96 Å", "structure": {"cell_A": [[5.718, 0.0, 0.0], [0.0, 5.719, 0.0], [0.0, 0.0, 56.0]], "symbols": "Sr Sr O O O O Sn Sn O O Sr Sr O O O O Sn Sn O O Sr Sr O O O O Sn Sn O O Sr Sr O O O O Sn Sn O O Sr Sr O O O O Sn Sn O O Cu Se Se Cd Ge Se Se Cu Cu Se Se Cd Ge Se Se Cu Cu Se Se Cd Ge Se Se Cu Cu Se Se Cd Ge Se Se Cu", "substrate_atoms": 50, "positions_from_the_learned_potential_A": [[2.77, 5.52, 7.77], [0.09, 2.67, 7.77], [2.56, 2.95, 7.6], [0.3, 0.09, 7.6], [4.04, 1.17, 9.4], [4.54, 4.03, 9.39], [2.87, 2.85, 9.61], [5.71, 5.71, 9.61], [1.67, 4.52, 9.89], [1.19, 1.66, 9.89], [2.84, 0.16, 11.67], [0.02, 3.02, 11.67], [3.23, 2.78, 11.64], [5.35, 5.64, 11.64], [1.24, 1.62, 13.38], [1.62, 4.47, 13.38], [0.0, 0.0, 13.66], [2.86, 2.86, 13.66], [4.48, 4.1, 13.94], [4.1, 1.24, 13.94], [2.89, 5.57, 15.68], [5.69, 2.71, 15.68], [2.48, 2.93, 15.68], [0.38, 0.07, 15.68], [4.1, 1.24, 17.42], [4.48, 4.1, 17.42], [2.86, 2.86, 17.7], [0.0, 0.0, 17.7], [1.62, 4.47, 17.98], [1.24, 1.62, 17.98], [2.83, 0.15, 19.72], [0.03, 3.01, 19.72], [3.24, 2.79, 19.72], [5.34, 5.65, 19.72], [1.24, 1.61, 21.44], [1.62, 4.48, 21.46], [0.0, 0.0, 21.73], [2.86, 2.86, 21.73], [4.48, 4.1, 22.04], [4.1, 1.24, 22.02], [2.89, 5.6, 23.79], [5.68, 2.72, 23.79], [2.46, 2.88, 23.75], [0.4, 0.09, 23.75], [4.19, 1.32, 25.49], [4.39, 4.18, 25.43], [2.85, 2.86, 25.73], [0.01, 5.67, 25.73], [1.59, 4.42, 26.03], [1.28, 1.56, 26.08], [4.3, 4.22, 48.4], [0.3, 2.79, 48.35], [2.58, 5.65, 48.35], [4.3, 1.37, 46.89], [1.44, 4.23, 46.81], [2.77, 2.9, 45.31], [0.1, 5.55, 45.31], [1.44, 1.37, 44.05], [4.3, 4.22, 44.05], [2.97, 0.04, 42.77], [5.61, 2.69, 42.77], [1.43, 4.22, 41.26], [4.29, 1.37, 41.26], [5.62, 0.05, 39.76], [2.97, 2.69, 39.76], [4.3, 4.22, 38.48], [1.44, 1.36, 38.48], [0.12, 2.9, 37.2], [2.75, 5.54, 37.2], [4.29, 1.36, 35.7], [1.43, 4.23, 35.7], [2.76, 2.91, 34.19], [0.11, 5.55, 34.19], [1.45, 1.36, 32.93], [4.28, 4.24, 32.89], [2.94, 0.04, 31.62], [5.61, 2.66, 31.67], [1.41, 4.17, 30.11], [4.29, 1.36, 30.15], [5.55, 5.7, 28.68], [3.2, 2.89, 28.68], [1.44, 1.53, 28.08]], "relaxed_positions_A": [[2.77, 5.52, 7.77], [0.09, 2.67, 7.77], [2.56, 2.95, 7.6], [0.3, 0.09, 7.6], [4.04, 1.17, 9.4], [4.54, 4.03, 9.39], [2.87, 2.85, 9.61], [5.71, 5.71, 9.61], [1.67, 4.52, 9.89], [1.19, 1.66, 9.89], [2.84, 0.16, 11.67], [0.02, 3.02, 11.67], [3.23, 2.78, 11.64], [5.35, 5.64, 11.64], [1.24, 1.62, 13.38], [1.62, 4.47, 13.38], [0.0, 0.0, 13.66], [2.86, 2.86, 13.66], [4.48, 4.1, 13.94], [4.1, 1.24, 13.94], [2.89, 5.57, 15.68], [5.69, 2.71, 15.68], [2.48, 2.93, 15.68], [0.38, 0.07, 15.68], [4.1, 1.24, 17.42], [4.48, 4.1, 17.42], [2.86, 2.86, 17.7], [0.0, 0.0, 17.7], [1.62, 4.47, 17.98], [1.24, 1.62, 17.98], [2.83, 0.15, 19.72], [0.03, 3.01, 19.72], [3.24, 2.79, 19.72], [5.34, 5.65, 19.72], [1.25, 1.61, 21.44], [1.61, 4.47, 21.46], [-0.0, 0.0, 21.73], [2.86, 2.86, 21.73], [4.47, 4.1, 22.03], [4.1, 1.24, 22.02], [2.89, 5.6, 23.79], [5.68, 2.72, 23.79], [2.47, 2.89, 23.74], [0.39, 0.08, 23.75], [4.18, 1.32, 25.48], [4.39, 4.17, 25.43], [2.85, 2.86, 25.73], [0.0, 5.67, 25.74], [1.61, 4.45, 26.02], [1.25, 1.58, 26.05], [4.3, 4.22, 48.41], [0.3, 2.8, 48.35], [2.59, 5.65, 48.35], [4.3, 1.37, 46.89], [1.44, 4.23, 46.81], [2.77, 2.9, 45.31], [0.1, 5.55, 45.32], [1.44, 1.37, 44.05], [4.3, 4.23, 44.06], [2.98, 0.04, 42.77], [5.61, 2.69, 42.77], [1.43, 4.22, 41.27], [4.29, 1.37, 41.27], [5.62, 0.05, 39.76], [2.97, 2.69, 39.76], [4.3, 4.23, 38.48], [1.44, 1.37, 38.49], [0.12, 2.9, 37.2], [2.75, 5.55, 37.21], [4.29, 1.37, 35.7], [1.43, 4.23, 35.7], [2.76, 2.91, 34.19], [0.12, 5.55, 34.19], [1.45, 1.36, 32.94], [4.29, 4.24, 32.91], [2.94, 0.04, 31.63], [5.61, 2.67, 31.67], [1.42, 4.17, 30.13], [4.29, 1.36, 30.14], [5.57, 5.71, 28.67], [3.2, 2.9, 28.67], [1.44, 1.56, 28.06]], "largest_force_eV_per_A": 0.067}, "notes_on_the_results": {"known_limit": "Our DFT code often warns that a k-mesh, which is shifted off Γ, lacks the crystal's symmetry. For 107 bulk crystals with that warning, the HSE06 gaps were within 0.1 eV of VASP's. Its effect on the slabs is untested. ", "warnings": ["Cu₂CdGeSe₄'s bare levels, and so the dipole, are those of its partly filled plane, and may be far from a real surface's. So may the line-up, where the crystals hardly bond."]}, "run_times": ["structure search with the learned potential PET-MAD and D3 (82 atoms): 206 s on 16 vCPUs (AMD EPYC).", "r²SCAN+rVV10 potentials and edges of a bulk crystal in our DFT code, 2 runs (8 to 20 atoms): 15 s each on 16 vCPUs (AMD EPYC).", "HSE06 band edges of a bulk crystal in our DFT code (20 atoms): 12 s on 60 vCPUs (AMD EPYC).", "HSE06 band edges of a bulk crystal in our DFT code (8 atoms): 19 s on 16 vCPUs (AMD EPYC).", "r²SCAN+rVV10 relaxation of a slab in our DFT code, 5 runs (32 to 82 atoms): 41 to 743 s each on 16 vCPUs (AMD EPYC, Intel Xeon).", "r²SCAN+rVV10 single point of a slab in our DFT code, 5 runs (32 to 82 atoms): 20 to 169 s each on 16 vCPUs (AMD EPYC, Intel Xeon)."]}